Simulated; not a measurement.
{"series": "Thermal ALD from NiCp(NO) and Al(N(CH3)2)3 and then H2", "what_changes": "the film or its face", "about": "These values are gathered from the members' own records, and the series may have further members that aren't given here. A pair of members is compared in the methods that have both. The methods disagree on it if two put it in opposite orders, each by more than any stated margin, and it's otherwise too close to tell if one is within that margin. Signs are counted likewise. A percentage is null where the mean size is within the margin. Agreement between methods doesn't show that they're right.", "quantities": [{"quantity": "the lowest temperature at which the precursor by itself goes on depositing its metal, or a carbide, nitride, oxide or phosphide of it, in K", "methods_and_checks": ["Our own mean-field simulations of thermal ALD on one face of the film, every 25 °C from 50 to 650 °C, with rate constants from plane-wave DFT: rev-vdW-DF2's structures and vibrations, and each functional's single points. Doses are 10 Pa of the precursor for 2 s and 100 Pa of each co-reactant for 10 s. optB88-vdW is close kin to rev-vdW-DF2, and RPBE has no dispersion, which can give a molecule a false barrier to landing. The model has only the film's own surface and buries free carbon only where a quantity says so, so it can miss the decomposition that ends a real window. It assumes that by-products never return, so that an uphill cycle can run, that a dose of Si or B limits itself, and that just one layer of a compound film can react in a cycle, and mixes freely. It also assumes that H and a co-reactant's own species don't crowd the precursor's, though in DFT's layers they do. Many windows rest on that, so a note gives rev-vdW-DF2's value with shared crowding where it differs. Each cycle has its own list of steps, whose choice can change a carbon-bearing precursor's growth hundreds of times, and decide whether there is any. A full layer can jam, since a step's products need their whole size in it, which can give a false lack of growth. Growth can be very sensitive to those sizes: making one residue 7% smaller cut one cycle's a hundredfold, and giving fragments that differ only in H their own sizes, in place of one, moved some onsets by over 200 K, in several functionals alike. Growth counts as the film's where it's near its composition, the precursor doesn't go on depositing with its residues, and no one foreign solid stays favoured, with over one atom a nm² of its foreign elements on the face, through all the doses (in unlimited growth, the precursor's) of the last cycle, or of most of the last ones where they swing. One usually is after some dose, so a real film may be impure. Growth doesn't count as self-limited where a longer dose of the precursor, or of a co-reactant with Al or Zn, was found to raise the deposit steeply, to several layers. All four functionals put every checked deposition from a halide, a carbonyl or RuO4 too far uphill, by about half of its enthalpy's mean size, so a lack of growth, or etching, may be false even where they agree. This model missed our pass mark against published processes (70% of each outcome right, and temperatures within 50 K, better than guessing their median and 75% in order). So did an earlier version, whose cases guided its changes. It ran at its own doses, on flat faces, and is fitted to no case, but wasn't built blind to any. Growth counted, self-limited or not, at any temperature that the paper tried, unless one foreign solid stayed favoured. The figures are rev-vdW-DF2's. Its new cases are too few for a pass. Of 6 processes that grew the metal, it grew it in 3, but all of those are just old cases with one more dose. In 6 that grew an oxide or a nitride, it grew no metal, but nothing else either. For 7 precursors, its temperatures of decomposition were a mean 219 K from the published ones (42% of the absolute temperature; +162 K with its sign), or 120 K (23%; +40 K) if their carbon can become graphite, against 85 K for guessing their median. Many of the published ones are only upper bounds, and one is disputed. On the old cases, which are no test of the changes, it grew the metal in 19 of the 24 that did (RPBE in 4, and rev-vdW-DF2 in 2 if every adsorbate crowds every other), and wrongly in 3 of the 11 that didn't. It was off by 78 K (16%; +58 K) in 18 lowest reported temperatures of growth, against 47 K for guessing, and by 267 K (50%; +255 K) in 8 of decomposition, or 126 K (24%; +37 K) with graphite, against 86 K. Temperatures outside 50 to 650 °C count as those ends, and without graphite 9 of the 15 precursors didn't decompose below 650 °C. Most of the processes that grew the metal burn the ligands of Ru, Rh or Ir, and none confirms the model's growth from a chloride, or of a silicide or an aluminide. The model also missed our pass mark on published processes for Co, Cu, Ni, Pt, W and four nitrides, with no silicide or aluminide among them. They were listed beforehand, but the model was then changed after runs on closely related cycles, and a few weren't calculated. In rev-vdW-DF2 it grew the metal in 13 of 15 that did (7 if every adsorbate crowds every other, and 4 in RPBE), though two of those were only a Cu precursor's own decomposition. The count stayed at 13 until more of nitrogen's steps were added, which made it 14, but that came after these results had been seen, so the gain is no test. It grew the metal in just 2 of 12 more that had been set aside as poorer tests. It grew a conducting nitride in 2 of 10 that did, and only from 450 °C. Of 28 that gave an oxide, another nitride or nothing, it wrongly grew the conductor in 11 (4 with that crowding), and nothing in 14. With O₂ or O₃ as the only co-reactant, all 12 processes of Co, Cu, Ni and W really gave oxides, but it gave the metal in 7. It was off by a mean 122 K (23% of the absolute temperature; +89 K with its sign) in 11 lowest reported temperatures of growth, most of all on the nitrides, against 79 K for guessing their median. In 11 temperatures of decomposition, many only bounds and none on Cu or Ni, it was off by 264 K (51%; +264 K), or 135 K (26%; +84 K) with graphite, against 66 K. Those figures count as 650 °C the 2 that didn't grow below that, and the 7 that didn't decompose (1 with graphite)."], "members": [{"member": "NiAl(100)", "note": "No temperature can be given in r²SCAN+rVV10 and optB88-vdW. With shared crowding, none. Any metal from the precursor by itself grows at this compound face's rates, though it would soon cover the face, so such growth may be false. As the precursor lands, a ligand already lets go of much of its hold on the metal, so its binding includes that, and its first barriers aren't those of the whole molecule. Whether a search finds such a form is partly chance, and can make similar precursors' binding differ by over 2 eV. The precursor's carbon has no sink in the model's main runs, so any that stays shuts the face, and limits the growth by assumption. A lack of deposition by the precursor alone, or a window's upper end, is therefore no sign that it's stable. In the other limit, if its carbon can also become graphite with no barrier, which may be too easy, the precursor alone still stops up to 650 °C in rev-vdW-DF2. Other residues, or fragments that don't reach bare C, can still shut the face, so that is no sign of stability either. Near or below the simulated amounts of N* and O*, DFT's layers rebuild the face or react, so their saturation is unsure, and a real face may go on reacting.", "rev-vdW-DF2": 898.0, "RPBE": 923.0}, {"member": "NiAl(110)", "note": "No temperature can be given in rev-vdW-DF2, r²SCAN+rVV10, optB88-vdW and RPBE. The precursor's carbon has no sink in the model's main runs, so any that stays shuts the face, and limits the growth by assumption. A lack of deposition by the precursor alone, or a window's upper end, is therefore no sign that it's stable. In the other limit, if its carbon can also become graphite with no barrier, which may be too easy, the precursor alone still stops up to 650 °C in rev-vdW-DF2. Other residues, or fragments that don't reach bare C, can still shut the face, so that is no sign of stability either. Near or below the simulated amounts of O*, DFT's layers rebuild the face or react, so their saturation is unsure, and a real face may go on reacting."}, {"member": "Ni₂Al₃(10-11)", "note": "No temperature can be given in rev-vdW-DF2, r²SCAN+rVV10 and optB88-vdW. Any metal from the precursor by itself grows at this compound face's rates, though it would soon cover the face, so such growth may be false. The precursor's carbon has no sink in the model's main runs, so any that stays shuts the face, and limits the growth by assumption. A lack of deposition by the precursor alone, or a window's upper end, is therefore no sign that it's stable. In the other limit, if its carbon can also become graphite with no barrier, which may be too easy, the precursor alone still stops up to 650 °C in rev-vdW-DF2. Other residues, or fragments that don't reach bare C, can still shut the face, so that is no sign of stability either. Near or below the simulated amounts of N* and O*, DFT's layers rebuild the face or react, so their saturation is unsure, and a real face may go on reacting.", "RPBE": 923.0}]}, {"quantity": "the lowest temperature at which one dose of the precursor by itself leaves a C atom a nm² in broken ligands, in K", "methods_and_checks": ["Our own mean-field simulations of thermal ALD on one face of the film, every 25 °C from 50 to 650 °C, with rate constants from plane-wave DFT: rev-vdW-DF2's structures and vibrations, and each functional's single points. Doses are 10 Pa of the precursor for 2 s and 100 Pa of each co-reactant for 10 s. optB88-vdW is close kin to rev-vdW-DF2, and RPBE has no dispersion, which can give a molecule a false barrier to landing. The model has only the film's own surface and buries free carbon only where a quantity says so, so it can miss the decomposition that ends a real window. It assumes that by-products never return, so that an uphill cycle can run, that a dose of Si or B limits itself, and that just one layer of a compound film can react in a cycle, and mixes freely. It also assumes that H and a co-reactant's own species don't crowd the precursor's, though in DFT's layers they do. Many windows rest on that, so a note gives rev-vdW-DF2's value with shared crowding where it differs. Each cycle has its own list of steps, whose choice can change a carbon-bearing precursor's growth hundreds of times, and decide whether there is any. A full layer can jam, since a step's products need their whole size in it, which can give a false lack of growth. Growth can be very sensitive to those sizes: making one residue 7% smaller cut one cycle's a hundredfold, and giving fragments that differ only in H their own sizes, in place of one, moved some onsets by over 200 K, in several functionals alike. Growth counts as the film's where it's near its composition, the precursor doesn't go on depositing with its residues, and no one foreign solid stays favoured, with over one atom a nm² of its foreign elements on the face, through all the doses (in unlimited growth, the precursor's) of the last cycle, or of most of the last ones where they swing. One usually is after some dose, so a real film may be impure. Growth doesn't count as self-limited where a longer dose of the precursor, or of a co-reactant with Al or Zn, was found to raise the deposit steeply, to several layers. All four functionals put every checked deposition from a halide, a carbonyl or RuO4 too far uphill, by about half of its enthalpy's mean size, so a lack of growth, or etching, may be false even where they agree. This model missed our pass mark against published processes (70% of each outcome right, and temperatures within 50 K, better than guessing their median and 75% in order). So did an earlier version, whose cases guided its changes. It ran at its own doses, on flat faces, and is fitted to no case, but wasn't built blind to any. Growth counted, self-limited or not, at any temperature that the paper tried, unless one foreign solid stayed favoured. The figures are rev-vdW-DF2's. Its new cases are too few for a pass. Of 6 processes that grew the metal, it grew it in 3, but all of those are just old cases with one more dose. In 6 that grew an oxide or a nitride, it grew no metal, but nothing else either. For 7 precursors, its temperatures of decomposition were a mean 219 K from the published ones (42% of the absolute temperature; +162 K with its sign), or 120 K (23%; +40 K) if their carbon can become graphite, against 85 K for guessing their median. Many of the published ones are only upper bounds, and one is disputed. On the old cases, which are no test of the changes, it grew the metal in 19 of the 24 that did (RPBE in 4, and rev-vdW-DF2 in 2 if every adsorbate crowds every other), and wrongly in 3 of the 11 that didn't. It was off by 78 K (16%; +58 K) in 18 lowest reported temperatures of growth, against 47 K for guessing, and by 267 K (50%; +255 K) in 8 of decomposition, or 126 K (24%; +37 K) with graphite, against 86 K. Temperatures outside 50 to 650 °C count as those ends, and without graphite 9 of the 15 precursors didn't decompose below 650 °C. Most of the processes that grew the metal burn the ligands of Ru, Rh or Ir, and none confirms the model's growth from a chloride, or of a silicide or an aluminide. The model also missed our pass mark on published processes for Co, Cu, Ni, Pt, W and four nitrides, with no silicide or aluminide among them. They were listed beforehand, but the model was then changed after runs on closely related cycles, and a few weren't calculated. In rev-vdW-DF2 it grew the metal in 13 of 15 that did (7 if every adsorbate crowds every other, and 4 in RPBE), though two of those were only a Cu precursor's own decomposition. The count stayed at 13 until more of nitrogen's steps were added, which made it 14, but that came after these results had been seen, so the gain is no test. It grew the metal in just 2 of 12 more that had been set aside as poorer tests. It grew a conducting nitride in 2 of 10 that did, and only from 450 °C. Of 28 that gave an oxide, another nitride or nothing, it wrongly grew the conductor in 11 (4 with that crowding), and nothing in 14. With O₂ or O₃ as the only co-reactant, all 12 processes of Co, Cu, Ni and W really gave oxides, but it gave the metal in 7. It was off by a mean 122 K (23% of the absolute temperature; +89 K with its sign) in 11 lowest reported temperatures of growth, most of all on the nitrides, against 79 K for guessing their median. In 11 temperatures of decomposition, many only bounds and none on Cu or Ni, it was off by 264 K (51%; +264 K), or 135 K (26%; +84 K) with graphite, against 66 K. Those figures count as 650 °C the 2 that didn't grow below that, and the 7 that didn't decompose (1 with graphite)."], "members": [{"member": "NiAl(100)", "note": "With shared crowding, 448 K. Any metal from the precursor by itself grows at this compound face's rates, though it would soon cover the face, so such growth may be false. As the precursor lands, a ligand already lets go of much of its hold on the metal, so its binding includes that, and its first barriers aren't those of the whole molecule. Whether a search finds such a form is partly chance, and can make similar precursors' binding differ by over 2 eV. The precursor's carbon has no sink in the model's main runs, so any that stays shuts the face, and limits the growth by assumption. A lack of deposition by the precursor alone, or a window's upper end, is therefore no sign that it's stable. In the other limit, if its carbon can also become graphite with no barrier, which may be too easy, the precursor alone still stops up to 650 °C in rev-vdW-DF2. Other residues, or fragments that don't reach bare C, can still shut the face, so that is no sign of stability either. Near or below the simulated amounts of N* and O*, DFT's layers rebuild the face or react, so their saturation is unsure, and a real face may go on reacting.", "rev-vdW-DF2": 698.0, "r²SCAN+rVV10": 498.0, "optB88-vdW": 848.0, "RPBE": 798.0}, {"member": "NiAl(110)", "note": "The precursor's carbon has no sink in the model's main runs, so any that stays shuts the face, and limits the growth by assumption. A lack of deposition by the precursor alone, or a window's upper end, is therefore no sign that it's stable. In the other limit, if its carbon can also become graphite with no barrier, which may be too easy, the precursor alone still stops up to 650 °C in rev-vdW-DF2. Other residues, or fragments that don't reach bare C, can still shut the face, so that is no sign of stability either. Near or below the simulated amounts of O*, DFT's layers rebuild the face or react, so their saturation is unsure, and a real face may go on reacting.", "rev-vdW-DF2": 598.0, "r²SCAN+rVV10": 623.0, "optB88-vdW": 598.0, "RPBE": 698.0}, {"member": "Ni₂Al₃(10-11)", "note": "Any metal from the precursor by itself grows at this compound face's rates, though it would soon cover the face, so such growth may be false. The precursor's carbon has no sink in the model's main runs, so any that stays shuts the face, and limits the growth by assumption. A lack of deposition by the precursor alone, or a window's upper end, is therefore no sign that it's stable. In the other limit, if its carbon can also become graphite with no barrier, which may be too easy, the precursor alone still stops up to 650 °C in rev-vdW-DF2. Other residues, or fragments that don't reach bare C, can still shut the face, so that is no sign of stability either. Near or below the simulated amounts of N* and O*, DFT's layers rebuild the face or react, so their saturation is unsure, and a real face may go on reacting.", "rev-vdW-DF2": 498.0, "r²SCAN+rVV10": 548.0, "optB88-vdW": 523.0, "RPBE": 548.0}], "agreement": {"margin": 25.0, "all methods but RPBE": {"on_each_member's_sign": {"agree": 3, "disagree": 0}, "on_each_pair's_order": {"agree": 1, "disagree": 2}}, "all methods": {"on_each_member's_sign": {"agree": 3, "disagree": 0}, "on_each_pair's_order": {"agree": 1, "disagree": 2}}, "r²SCAN+rVV10 against rev-vdW-DF2": {"on_each_member's_sign": {"agree": 3, "disagree": 0}, "on_each_pair's_order": {"agree": 1, "disagree": 2}, "mean_difference": -41.7, "mean_absolute_difference_as_percent_of_the_mean_size": 15.3, "mean_absolute_difference_in_changes_between_members_as_percent_of_their_mean_size": 125.0}, "optB88-vdW against rev-vdW-DF2": {"on_each_member's_sign": {"agree": 3, "disagree": 0}, "on_each_pair's_order": {"agree": 3, "disagree": 0}, "mean_difference": 58.3, "mean_absolute_difference_as_percent_of_the_mean_size": 9.8, "mean_absolute_difference_in_changes_between_members_as_percent_of_their_mean_size": 75.0}, "RPBE against rev-vdW-DF2": {"on_each_member's_sign": {"agree": 3, "disagree": 0}, "on_each_pair's_order": {"agree": 3, "disagree": 0}, "mean_difference": 83.3, "mean_absolute_difference_as_percent_of_the_mean_size": 13.9, "mean_absolute_difference_in_changes_between_members_as_percent_of_their_mean_size": 25.0}}}, {"quantity": "the width of the film's window of self-limited growth up to 400 °C, in K (25 for each temperature in it)", "methods_and_checks": ["Our own mean-field simulations of thermal ALD on one face of the film, every 25 °C from 50 to 650 °C, with rate constants from plane-wave DFT: rev-vdW-DF2's structures and vibrations, and each functional's single points. Doses are 10 Pa of the precursor for 2 s and 100 Pa of each co-reactant for 10 s. optB88-vdW is close kin to rev-vdW-DF2, and RPBE has no dispersion, which can give a molecule a false barrier to landing. The model has only the film's own surface and buries free carbon only where a quantity says so, so it can miss the decomposition that ends a real window. It assumes that by-products never return, so that an uphill cycle can run, that a dose of Si or B limits itself, and that just one layer of a compound film can react in a cycle, and mixes freely. It also assumes that H and a co-reactant's own species don't crowd the precursor's, though in DFT's layers they do. Many windows rest on that, so a note gives rev-vdW-DF2's value with shared crowding where it differs. Each cycle has its own list of steps, whose choice can change a carbon-bearing precursor's growth hundreds of times, and decide whether there is any. A full layer can jam, since a step's products need their whole size in it, which can give a false lack of growth. Growth can be very sensitive to those sizes: making one residue 7% smaller cut one cycle's a hundredfold, and giving fragments that differ only in H their own sizes, in place of one, moved some onsets by over 200 K, in several functionals alike. Growth counts as the film's where it's near its composition, the precursor doesn't go on depositing with its residues, and no one foreign solid stays favoured, with over one atom a nm² of its foreign elements on the face, through all the doses (in unlimited growth, the precursor's) of the last cycle, or of most of the last ones where they swing. One usually is after some dose, so a real film may be impure. Growth doesn't count as self-limited where a longer dose of the precursor, or of a co-reactant with Al or Zn, was found to raise the deposit steeply, to several layers. All four functionals put every checked deposition from a halide, a carbonyl or RuO4 too far uphill, by about half of its enthalpy's mean size, so a lack of growth, or etching, may be false even where they agree. This model missed our pass mark against published processes (70% of each outcome right, and temperatures within 50 K, better than guessing their median and 75% in order). So did an earlier version, whose cases guided its changes. It ran at its own doses, on flat faces, and is fitted to no case, but wasn't built blind to any. Growth counted, self-limited or not, at any temperature that the paper tried, unless one foreign solid stayed favoured. The figures are rev-vdW-DF2's. Its new cases are too few for a pass. Of 6 processes that grew the metal, it grew it in 3, but all of those are just old cases with one more dose. In 6 that grew an oxide or a nitride, it grew no metal, but nothing else either. For 7 precursors, its temperatures of decomposition were a mean 219 K from the published ones (42% of the absolute temperature; +162 K with its sign), or 120 K (23%; +40 K) if their carbon can become graphite, against 85 K for guessing their median. Many of the published ones are only upper bounds, and one is disputed. On the old cases, which are no test of the changes, it grew the metal in 19 of the 24 that did (RPBE in 4, and rev-vdW-DF2 in 2 if every adsorbate crowds every other), and wrongly in 3 of the 11 that didn't. It was off by 78 K (16%; +58 K) in 18 lowest reported temperatures of growth, against 47 K for guessing, and by 267 K (50%; +255 K) in 8 of decomposition, or 126 K (24%; +37 K) with graphite, against 86 K. Temperatures outside 50 to 650 °C count as those ends, and without graphite 9 of the 15 precursors didn't decompose below 650 °C. Most of the processes that grew the metal burn the ligands of Ru, Rh or Ir, and none confirms the model's growth from a chloride, or of a silicide or an aluminide. The model also missed our pass mark on published processes for Co, Cu, Ni, Pt, W and four nitrides, with no silicide or aluminide among them. They were listed beforehand, but the model was then changed after runs on closely related cycles, and a few weren't calculated. In rev-vdW-DF2 it grew the metal in 13 of 15 that did (7 if every adsorbate crowds every other, and 4 in RPBE), though two of those were only a Cu precursor's own decomposition. The count stayed at 13 until more of nitrogen's steps were added, which made it 14, but that came after these results had been seen, so the gain is no test. It grew the metal in just 2 of 12 more that had been set aside as poorer tests. It grew a conducting nitride in 2 of 10 that did, and only from 450 °C. Of 28 that gave an oxide, another nitride or nothing, it wrongly grew the conductor in 11 (4 with that crowding), and nothing in 14. With O₂ or O₃ as the only co-reactant, all 12 processes of Co, Cu, Ni and W really gave oxides, but it gave the metal in 7. It was off by a mean 122 K (23% of the absolute temperature; +89 K with its sign) in 11 lowest reported temperatures of growth, most of all on the nitrides, against 79 K for guessing their median. In 11 temperatures of decomposition, many only bounds and none on Cu or Ni, it was off by 264 K (51%; +264 K), or 135 K (26%; +84 K) with graphite, against 66 K. Those figures count as 650 °C the 2 that didn't grow below that, and the 7 that didn't decompose (1 with graphite)."], "members": [{"member": "NiAl(100)", "note": "Any metal from the precursor by itself grows at this compound face's rates, though it would soon cover the face, so such growth may be false. As the precursor lands, a ligand already lets go of much of its hold on the metal, so its binding includes that, and its first barriers aren't those of the whole molecule. Whether a search finds such a form is partly chance, and can make similar precursors' binding differ by over 2 eV. The precursor's carbon has no sink in the model's main runs, so any that stays shuts the face, and limits the growth by assumption. A lack of deposition by the precursor alone, or a window's upper end, is therefore no sign that it's stable. In the other limit, if its carbon can also become graphite with no barrier, which may be too easy, the precursor alone still stops up to 650 °C in rev-vdW-DF2. Other residues, or fragments that don't reach bare C, can still shut the face, so that is no sign of stability either. Near or below the simulated amounts of N* and O*, DFT's layers rebuild the face or react, so their saturation is unsure, and a real face may go on reacting.", "rev-vdW-DF2": 0.0, "r²SCAN+rVV10": 0.0, "optB88-vdW": 0.0, "RPBE": 0.0}, {"member": "NiAl(110)", "note": "The precursor's carbon has no sink in the model's main runs, so any that stays shuts the face, and limits the growth by assumption. A lack of deposition by the precursor alone, or a window's upper end, is therefore no sign that it's stable. In the other limit, if its carbon can also become graphite with no barrier, which may be too easy, the precursor alone still stops up to 650 °C in rev-vdW-DF2. Other residues, or fragments that don't reach bare C, can still shut the face, so that is no sign of stability either. Near or below the simulated amounts of O*, DFT's layers rebuild the face or react, so their saturation is unsure, and a real face may go on reacting.", "rev-vdW-DF2": 0.0, "r²SCAN+rVV10": 0.0, "optB88-vdW": 0.0, "RPBE": 0.0}, {"member": "Ni₂Al₃(10-11)", "note": "Any metal from the precursor by itself grows at this compound face's rates, though it would soon cover the face, so such growth may be false. The precursor's carbon has no sink in the model's main runs, so any that stays shuts the face, and limits the growth by assumption. A lack of deposition by the precursor alone, or a window's upper end, is therefore no sign that it's stable. In the other limit, if its carbon can also become graphite with no barrier, which may be too easy, the precursor alone still stops up to 650 °C in rev-vdW-DF2. Other residues, or fragments that don't reach bare C, can still shut the face, so that is no sign of stability either. Near or below the simulated amounts of N* and O*, DFT's layers rebuild the face or react, so their saturation is unsure, and a real face may go on reacting.", "rev-vdW-DF2": 0.0, "r²SCAN+rVV10": 0.0, "optB88-vdW": 0.0, "RPBE": 0.0}], "agreement": {"margin": 25.0, "all methods but RPBE": {"on_each_member's_sign": {"agree": 0, "disagree": 0, "too_close_to_tell": 3}, "on_each_pair's_order": {"agree": 0, "disagree": 0, "too_close_to_tell": 3}}, "all methods": {"on_each_member's_sign": {"agree": 0, "disagree": 0, "too_close_to_tell": 3}, "on_each_pair's_order": {"agree": 0, "disagree": 0, "too_close_to_tell": 3}}, "r²SCAN+rVV10 against rev-vdW-DF2": {"on_each_member's_sign": {"agree": 0, "disagree": 0, "too_close_to_tell": 3}, "on_each_pair's_order": {"agree": 0, "disagree": 0, "too_close_to_tell": 3}, "mean_difference": 0.0, "mean_absolute_difference_as_percent_of_the_mean_size": null, "mean_absolute_difference_in_changes_between_members_as_percent_of_their_mean_size": null}, "optB88-vdW against rev-vdW-DF2": {"on_each_member's_sign": {"agree": 0, "disagree": 0, "too_close_to_tell": 3}, "on_each_pair's_order": {"agree": 0, "disagree": 0, "too_close_to_tell": 3}, "mean_difference": 0.0, "mean_absolute_difference_as_percent_of_the_mean_size": null, "mean_absolute_difference_in_changes_between_members_as_percent_of_their_mean_size": null}, "RPBE against rev-vdW-DF2": {"on_each_member's_sign": {"agree": 0, "disagree": 0, "too_close_to_tell": 3}, "on_each_pair's_order": {"agree": 0, "disagree": 0, "too_close_to_tell": 3}, "mean_difference": 0.0, "mean_absolute_difference_as_percent_of_the_mean_size": null, "mean_absolute_difference_in_changes_between_members_as_percent_of_their_mean_size": null}}}]}